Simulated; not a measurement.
{"formula": "Ce4O4Br3Cl", "space_group": "Amm2", "property": "band gap", "method": {"name": "HSE06, without phonons or spin–orbit coupling", "program": "dft", "known_error": "We have no test on such magnets, and in our tests on 44 magnetic insulators of 3d metals HSE06 missed the measured gap by 0.7 eV on average."}, "notes": ["The least direct gap is taken within one spin.", "Coordinates of k are in the reciprocal axes of the conventional cell.", "The remaining notes are on the crystal's structure and ground state.", "r²SCAN leaves the 4f electron of trivalent Ce at the Fermi level, which can make an insulator a metal. A partly filled 4f shell has several states in r²SCAN, and a calculation can end in one that is up to 0.1 eV per atom above the lowest.", "r²SCAN+rVV10 can choose the wrong magnetic order, or give one to a crystal that really has none."], "caution": "The crystal's structure or ground state is in some doubt; see the notes after the results.", "values": {"band_gap_eV": 3.23, "gap_type": "indirect, but nearly direct", "valence_top_at": "zone-boundary point k = (0, 0, 1)", "conduction_bottom_at": "Γ", "least_direct_gap_eV": 3.26, "least_direct_gap_at": "Γ"}, "structure": {"cell": {"a": 4.084, "b": 8.156, "c": 14.548}, "sites": [["Ce", "2a", 0, 0, 0], ["Ce", "2a", 0, 0, 0.4961], ["Ce", "4e", 0.5, 0.2463, 0.6615], ["O", "2b", 0.5, 0, 0.0816], ["O", "2b", 0.5, 0, 0.5756], ["O", "4d", 0, 0.2482, 0.5795], ["Br", "2a", 0, 0, 0.2619], ["Br", "4e", 0.5, 0.2414, 0.8947], ["Cl", "2a", 0, 0, 0.7514]], "relaxed_in": "r²SCAN+rVV10", "starting_structure": "a guess, made by putting other elements into another crystal's structure, and relaxing or resizing it with learned potentials"}, "ground_state": {"method": "r²SCAN+rVV10", "program": "dft", "energy_above_hull_meV_per_atom": 4, "band_gap_eV": 0.45, "magnetic_order": "ferromagnetic", "kind_of_order_is_decided_in_this_method": false}, "notes_on_the_results": {"notes": ["Both edges belong to the majority spin.", "The remaining notes are on the crystal's structure and ground state.", "The crystal's strongest bonds, judged by their lengths, formed layers before its relaxation, and now form a three-dimensional network.", "The magnetic order is undecided, since the runs disagree on how the lowest states rank.", "The magnetic order is in doubt, since the runs that ranked the orders may have filled the orbitals differently."]}, "run_times": {"this_property": ["HSE06 single point with band energies, with its SCF unconverged (12 atoms, 32 k-points, bands at 2 k-points, spin-polarised): 66 s on 16 vCPUs (Intel Xeon).", "HSE06 single point with band energies (12 atoms, 32 k-points, bands at 2 k-points, spin-polarised): 7.6 min on 16 vCPUs (Intel Xeon).", "Together these used 2.3 vCPU-hours."]}}